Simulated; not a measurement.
{"material": "I4₁/a BaMoO₄(101) on R3m InSe(0001)", "family": "junctions of semiconductors and insulators", "design": {"substrate": "InSe R3m", "film": "BaMoO4", "fit": 1}, "method": "One abrupt interface between two stoichiometric slabs in vacuum, at 0 K, with the film strained to the substrate. Indices are on the axes of each space group's standard setting. Each crystal was relaxed beforehand in r²SCAN+rVV10 in VASP. The learned potential PET-MAD ranked its faces and endings, and with D3 chose the arrangement, and but for magnetic metals and some other magnets set the film's thinning and inner displacements and each slab's far face, which DFT holds as they are. r²SCAN+rVV10 in our DFT code (PAW, 480 eV, dipole correction) relaxed up to 6 Å on each side of the interface, and the same atoms of each slab alone, for up to three pairs of endings. The values are those of the pair with the highest work of separation less the cost of its two cuts, which is the potential's less what the bare slabs gain in DFT. Band edges are those of the unstrained bulk crystals in HSE06, plus any spin–orbit shift from r²SCAN in VASP, lined up by the atoms' potentials in each slab's middle, and followed to the interface along any field there.", "check_against_measurements": {"summary": "The valence offsets were compared with published measurements on 103 pairs, whatever face was measured, and the conduction offsets on 40, many of them derived from measured gaps. They were 0.91 and 0.93 eV off (root mean square). Half of the valence offsets were within 0.38 eV, but 19 missed by over 1 eV, and the worst by 3.9 eV. Sorted afterwards, those with a face that is said to be made neutral by a partly filled plane, or with a warning of a field, did no better than predicting no change, and those with a gap of over 6 eV were about 1.2 eV off. The work and the dipole are unchecked. About a fifth of the library was added after this comparison: most of its magnets, ordered alloys and semimetals, every crystal of over 24 atoms, and those with Pr, Nd or a noble gas.", "properties": {"valence offset": {"bar": "missed, with a mean error in a change of 0.92 eV, against a bar of 0.35 and 1.76 for predicting no change", "least_change_taken_as_resolved": "0.95 eV"}, "conduction offset": {"bar": "missed, with a mean error in a change of 0.70 eV, against a bar of 0.35 and 1.42 for predicting no change", "least_change_taken_as_resolved": "0.95 eV"}}}, "known_limit": "Our DFT code often warns that a k-mesh, which is shifted off Γ, lacks the crystal's symmetry. For 107 bulk crystals with that warning, the HSE06 gaps were within 0.1 eV of VASP's. Its effect on the slabs is untested.", "warnings": ["Nothing tests how far the two crystals would react in time, or whether this interface could be grown. Other faces, endings or oxygen contents can give very different values."], "substrate": {"formula": "InSe", "space_group": "R3m", "lattice_lengths_A": [4.022, 4.022, 25.297], "face": "(0001)", "cells_in_the_ending": 1, "outer_planes_before_relaxing": "Se, In at 1.3 Å", "on_the_relaxed_bare_face": "each element's outermost atom lies at a depth of 0.0 Å for Se and 1.3 Å for In", "hse06_gap_eV": 1.12, "r2scan_rvv10_gap_without_spin_orbit_coupling_eV": 0.8, "spin_orbit_coupling_included": true, "bare_ionisation_energy_eV": 5.68, "bare_electron_affinity_eV": 4.55}, "film": {"formula": "BaMoO4", "space_group": "I4_1/a", "lattice_lengths_A": [5.588, 5.588, 12.626], "face": "(101)", "cells_in_the_ending": 1, "outer_planes_before_relaxing": "BaO, O at 0.5 Å, O at 1.0 Å, MoO at 1.4 Å", "on_the_relaxed_bare_face": "each element's outermost atom lies at a depth of 0.0 Å for O, 0.1 Å for Ba and 1.1 Å for Mo", "note": "The lattice lengths are the unstrained crystal's, and the bare levels the strained film's.", "hse06_gap_eV": 5.52, "r2scan_rvv10_gap_without_spin_orbit_coupling_eV": 4.45, "spin_orbit_coupling_included": true, "bare_ionisation_energy_eV": 6.5, "bare_electron_affinity_eV": 0.97}, "fit": "3 cells of BaMoO₄(101) on 8 of InSe(0001), with [13-1] along [41-50], in 112.1 Å² and 240 atoms; the film is strained by +0.9% and −4.0% in the plane and +2.2% along its normal", "values": {"valence_offset_eV": -1.08, "conduction_offset_eV": 3.32, "work_of_separation_J_per_m2": 0.23, "shortest_distance_across_A": 3.15, "interface_dipole_eV": -0.26, "alignment": "straddling (type I), with the lower conduction edge in InSe and the higher valence edge in InSe"}, "standard_errors": {}, "definitions": {"valence_offset_eV": "The film's valence edge less the substrate's.", "conduction_offset_eV": "The film's conduction edge less the substrate's.", "work_of_separation_J_per_m2": "The energy to part the interface into two relaxed slabs, with the film still strained.", "shortest_distance_across_A": "The shortest distance between an atom of the substrate and one of the film.", "interface_dipole_eV": "How far joining raises the film's levels against the substrate's, from where a common vacuum level puts them."}, "search": ["the learned potential PET-MAD, with D3's dispersion, relaxed 32 placings, and has a work of separation of 0.30 J/m² for this one", "InSe ends, before relaxing and in one cell of its face, in Se, In at 1.3 Å", "BaMoO₄ ends, before relaxing and in one cell of its face, in BaO, O at 0.5 Å, O at 1.0 Å, MoO at 1.4 Å"], "other_endings": [], "bonding": "shortest distance across 3.15 Å (O–Se, the film's atom first); contacts within 1.17 times their covalent radii and 0.7 Å of both atoms' shortest: Ba–Se 4.5 per nm² at 3.51–3.79 Å", "structure": {"cell_A": [[-2.011, 10.449, 0.0], [-10.055, -3.483, 0.0], [0.0, 0.0, 60.48]], "symbols": "Se In In Se Se In In Se Se In In Se Se In In Se Se In In Se Se In In Se Se In In Se Se In In Se Se In In Se Se In In Se Se In In Se Se In In Se Se In In Se Se In In Se Se In In Se Se In In Se Se In In Se Se In In Se Se In In Se Se In In Se Se In In Se Se In In Se Se In In Se Se In In Se Ba O O O Mo O O Mo O O O Ba Ba O O O Mo O O Mo O O O Ba Ba O O O Mo O O Mo O O O Ba Ba O O O Mo O O Mo O O O Ba Ba O O O Mo O O Mo O O O Ba Ba O O O Mo O O Mo O O O Ba Ba O O O Mo O O Mo O O O Ba Ba O O O Mo O O Mo O O O Ba Ba O O O Mo O O Mo O O O Ba Ba O O O Mo O O Mo O O O Ba Ba O O O Mo O O Mo O O O Ba Ba O O O Mo O O Mo O O O Ba", "substrate_atoms": 96, "positions_from_the_learned_potential_A": [[-6.03, 3.49, 7.93], [-8.04, 2.33, 9.2], [-8.04, 2.32, 11.99], [-4.02, 0.0, 13.26], [-8.04, 2.32, 16.37], [-6.03, 1.16, 17.64], [-6.03, 1.16, 20.43], [-8.04, 2.32, 21.7], [-6.03, 1.16, 24.8], [-8.05, -0.0, 26.06], [-10.05, 3.5, 28.91], [-6.05, 1.15, 30.11], [-8.04, 6.97, 7.93], [-10.05, 5.81, 9.2], [-10.06, 5.81, 11.99], [-6.03, 3.48, 13.26], [-10.06, 5.81, 16.37], [-8.04, 4.64, 17.64], [-8.04, 4.64, 20.43], [-10.06, 5.81, 21.7], [-8.04, 4.64, 24.8], [-10.06, 3.48, 26.09], [-12.05, 6.93, 28.83], [-8.01, 4.63, 30.17], [-2.01, 3.49, 7.93], [-4.02, 2.33, 9.2], [-4.02, 2.32, 11.99], [-0.0, 0.0, 13.26], [-4.02, 2.32, 16.37], [-2.01, 1.16, 17.64], [-2.01, 1.16, 20.43], [-4.02, 2.32, 21.7], [-2.01, 1.16, 24.8], [-4.03, 0.0, 26.05], [-6.02, 3.49, 28.84], [-2.01, 1.14, 30.09], [-4.02, 6.97, 7.93], [-6.03, 5.81, 9.2], [-6.03, 5.81, 11.99], [-2.01, 3.48, 13.26], [-6.03, 5.81, 16.37], [-4.02, 4.64, 17.64], [-4.02, 4.64, 20.43], [-6.03, 5.81, 21.7], [-4.02, 4.64, 24.8], [-6.03, 3.48, 26.06], [-8.07, 6.94, 28.86], [-4.03, 4.64, 30.16], [-4.02, 0.01, 7.93], [-6.03, -1.15, 9.2], [-6.03, -1.16, 11.99], [-4.02, 6.97, 13.26], [-6.03, -1.16, 16.37], [-6.03, 8.13, 17.64], [-6.03, 8.13, 20.43], [-6.03, -1.16, 21.7], [-6.03, 8.13, 24.8], [-8.05, 6.96, 26.06], [-8.06, -0.02, 28.84], [-6.02, 8.09, 30.07], [-8.04, 0.01, 7.93], [-10.05, -1.15, 9.2], [-10.06, -1.16, 11.99], [-8.04, 6.97, 13.26], [-10.06, -1.16, 16.37], [-8.04, -2.32, 17.64], [-8.04, -2.32, 20.43], [-10.06, -1.16, 21.7], [-8.04, -2.32, 24.8], [-2.01, 10.45, 26.05], [-2.0, 3.5, 28.9], [-8.07, -2.33, 30.15], [-10.05, 3.49, 7.93], [-2.01, 5.81, 9.2], [-2.01, 5.81, 11.99], [-8.04, 0.0, 13.26], [-2.01, 5.81, 16.37], [-10.06, 1.16, 17.64], [-10.06, 1.16, 20.43], [-2.01, 5.81, 21.7], [-10.06, 1.16, 24.8], [-2.01, 3.49, 26.08], [-3.97, 6.95, 28.83], [-10.03, 1.17, 30.17], [-10.05, -3.48, 7.93], [-4.02, 9.29, 9.2], [-4.02, 9.29, 11.99], [-10.06, 3.48, 13.26], [-4.02, 9.29, 16.37], [-2.01, 8.13, 17.64], [-2.01, 8.13, 20.43], [-4.02, 9.29, 21.7], [-2.01, 8.13, 24.8], [-4.02, 6.97, 26.05], [-4.04, -0.02, 28.85], [-2.02, 8.13, 30.19], [-8.41, 4.9, 52.43], [-4.69, 7.13, 52.55], [-10.84, 5.72, 52.2], [-11.1, 2.79, 51.59], [-11.86, 6.94, 51.45], [-6.12, 5.11, 51.16], [-8.92, 3.8, 50.14], [-10.59, 3.23, 49.96], [-3.81, 6.27, 49.87], [-11.53, 4.51, 49.18], [-8.01, 6.45, 48.92], [-6.71, 4.1, 48.68], [-10.24, 6.18, 47.36], [-8.96, 3.83, 47.1], [-0.77, -0.08, 46.86], [-3.18, 7.54, 46.38], [-9.03, 2.4, 46.05], [-8.03, 6.56, 45.83], [-10.93, 4.93, 44.99], [-2.55, 7.92, 44.77], [-8.4, 2.78, 44.44], [-3.44, 9.23, 43.97], [-2.62, 6.5, 43.72], [-8.71, 5.3, 43.46], [-0.16, 0.35, 42.14], [-10.93, 4.97, 41.88], [-10.12, 2.23, 41.64], [-7.84, 4.03, 41.16], [-11.01, 3.54, 40.83], [-2.63, 6.54, 40.61], [-2.85, 9.55, 39.77], [-7.21, 4.42, 39.55], [-10.37, 3.92, 39.22], [-8.09, 5.73, 38.74], [-4.59, 7.64, 38.5], [-10.69, 6.44, 38.24], [-9.52, 2.72, 36.89], [-2.89, 9.65, 36.71], [-2.03, 6.94, 36.45], [-9.72, 5.23, 35.89], [-2.96, 8.23, 35.65], [-7.32, 3.04, 35.45], [-7.42, 6.25, 34.46], [-9.11, 5.67, 34.28], [-2.38, 8.68, 34.06], [-10.06, 6.94, 33.53], [-9.08, 4.29, 33.2], [-5.19, 6.55, 33.12], [-3.71, -0.91, 52.43], [-10.05, -2.16, 52.55], [-6.15, -0.09, 52.2], [-8.42, 7.44, 51.59], [-7.16, 1.13, 51.45], [-3.44, 9.76, 51.16], [-6.24, 8.44, 50.14], [-7.91, 7.87, 49.96], [-9.18, -3.01, 49.87], [-6.84, -1.29, 49.18], [-3.32, 0.64, 48.92], [-4.03, 8.74, 48.68], [-5.55, 0.37, 47.36], [-6.28, 8.47, 47.1], [-8.15, 1.09, 46.86], [-8.55, -1.75, 46.38], [-6.35, 7.05, 46.05], [-3.34, 0.76, 45.83], [-6.23, -0.88, 44.99], [-7.91, -1.37, 44.77], [-5.71, 7.43, 44.44], [-8.8, -0.05, 43.97], [-9.99, 7.66, 43.72], [-4.02, -0.5, 43.46], [-7.53, 1.52, 42.14], [-6.24, -0.84, 41.88], [-7.44, 6.87, 41.64], [-5.16, 8.68, 41.16], [-8.32, 8.19, 40.83], [-7.99, -2.74, 40.61], [-8.21, 0.26, 39.77], [-4.53, 9.06, 39.55], [-5.68, -1.88, 39.22], [-3.4, -0.07, 38.74], [-9.96, -1.65, 38.5], [-5.99, 0.64, 38.24], [-6.84, 7.34, 36.9], [-8.23, 0.37, 36.69], [-7.37, -2.32, 36.43], [-5.0, -0.6, 35.82], [-8.31, -1.05, 35.63], [-4.63, 7.66, 35.42], [-2.73, 0.54, 34.43], [-4.39, -0.09, 34.22], [-7.8, -0.59, 34.02], [-5.42, 1.15, 33.52], [-4.28, -1.45, 33.12], [-0.41, 0.75, 33.15], [-1.03, 3.74, 52.43], [-7.37, 2.48, 52.55], [-3.47, 4.56, 52.2], [-3.73, 1.63, 51.59], [-4.48, 5.78, 51.45], [-8.8, 0.47, 51.16], [-1.55, 2.64, 50.14], [-3.22, 2.07, 49.96], [-6.5, 1.63, 49.87], [-4.16, 3.35, 49.18], [-10.69, 1.8, 48.92], [-9.4, -0.55, 48.68], [-2.87, 5.02, 47.36], [-1.58, 2.67, 47.1], [-5.47, 5.73, 46.86], [-5.87, 2.89, 46.38], [-1.66, 1.24, 46.05], [-10.71, 1.92, 45.83], [-3.55, 3.77, 44.99], [-5.23, 3.28, 44.77], [-1.02, 1.62, 44.44], [-6.12, 4.59, 43.97], [-5.3, 1.85, 43.72], [-1.34, 4.14, 43.46], [-4.85, 6.16, 42.14], [-3.56, 3.81, 41.88], [-2.75, 1.07, 41.64], [-10.52, -0.61, 41.16], [-3.63, 2.38, 40.83], [-5.31, 1.9, 40.61], [-5.53, 4.91, 39.77], [-9.89, -0.23, 39.55], [-3.0, 2.76, 39.22], [-10.78, 1.09, 38.74], [-7.27, 2.99, 38.5], [-3.31, 5.28, 38.24], [-2.14, 1.56, 36.91], [-5.53, 5.01, 36.68], [-4.71, 2.3, 36.43], [-2.39, 4.03, 35.74], [-5.63, 3.59, 35.63], [-9.98, -1.62, 35.46], [-10.14, 1.68, 34.43], [-1.73, 4.52, 34.15], [-5.12, 4.03, 34.01], [-2.73, 5.76, 33.4], [-1.56, 3.16, 33.05], [-7.86, 1.96, 33.12]], "relaxed_positions_A": [[-6.03, 3.49, 7.93], [-8.04, 2.33, 9.2], [-8.04, 2.32, 11.99], [-4.02, 0.0, 13.26], [-8.04, 2.32, 16.37], [-6.03, 1.16, 17.64], [-6.03, 1.16, 20.43], [-8.04, 2.32, 21.7], [-6.03, 1.16, 24.8], [-8.05, -0.0, 26.06], [-10.05, 3.5, 28.9], [-6.04, 1.16, 30.1], [-8.04, 6.97, 7.93], [-10.05, 5.81, 9.2], [-10.06, 5.81, 11.99], [-6.03, 3.48, 13.26], [-10.06, 5.81, 16.37], [-8.04, 4.64, 17.64], [-8.04, 4.64, 20.43], [-10.06, 5.81, 21.7], [-8.04, 4.64, 24.8], [-10.06, 3.48, 26.09], [-12.04, 6.93, 28.84], [-8.01, 4.64, 30.14], [-2.01, 3.49, 7.93], [-4.02, 2.33, 9.2], [-4.02, 2.32, 11.99], [0.0, 0.0, 13.26], [-4.02, 2.32, 16.37], [-2.01, 1.16, 17.64], [-2.01, 1.16, 20.43], [-4.02, 2.32, 21.7], [-2.01, 1.16, 24.8], [-4.02, -0.0, 26.06], [-6.02, 3.5, 28.84], [-2.01, 1.14, 30.07], [-4.02, 6.97, 7.93], [-6.03, 5.81, 9.2], [-6.03, 5.81, 11.99], [-2.01, 3.48, 13.26], [-6.03, 5.81, 16.37], [-4.02, 4.64, 17.64], [-4.02, 4.64, 20.43], [-6.03, 5.81, 21.7], [-4.02, 4.64, 24.8], [-6.03, 3.48, 26.06], [-8.06, 6.95, 28.85], [-4.03, 4.65, 30.15], [-4.02, 0.01, 7.93], [-6.03, -1.15, 9.2], [-6.03, -1.16, 11.99], [-4.02, 6.97, 13.26], [-6.03, -1.16, 16.37], [-6.03, 8.13, 17.64], [-6.03, 8.13, 20.43], [-6.03, -1.16, 21.7], [-6.03, 8.13, 24.8], [-8.05, 6.96, 26.07], [-8.05, -0.01, 28.84], [-6.03, 8.1, 30.07], [-8.04, 0.01, 7.93], [-10.05, -1.15, 9.2], [-10.06, -1.16, 11.99], [-8.04, 6.97, 13.26], [-10.06, -1.16, 16.37], [-8.04, -2.32, 17.64], [-8.04, -2.32, 20.43], [-10.06, -1.16, 21.7], [-8.04, -2.32, 24.8], [-2.01, 10.45, 26.06], [-2.0, 3.51, 28.9], [-8.05, -2.32, 30.14], [-10.05, 3.49, 7.93], [-2.01, 5.81, 9.2], [-2.01, 5.81, 11.99], [-8.04, 0.0, 13.26], [-2.01, 5.81, 16.37], [-10.06, 1.16, 17.64], [-10.06, 1.16, 20.43], [-2.01, 5.81, 21.7], [-10.06, 1.16, 24.8], [-2.01, 3.49, 26.09], [-3.98, 6.95, 28.83], [-10.03, 1.17, 30.16], [-10.05, -3.48, 7.93], [-4.02, 9.29, 9.2], [-4.02, 9.29, 11.99], [-10.06, 3.48, 13.26], [-4.02, 9.29, 16.37], [-2.01, 8.13, 17.64], [-2.01, 8.13, 20.43], [-4.02, 9.29, 21.7], [-2.01, 8.13, 24.8], [-4.02, 6.96, 26.06], [-4.03, -0.02, 28.84], [-2.01, 8.13, 30.18], [-8.41, 4.91, 52.37], [-4.69, 7.14, 52.49], [-10.84, 5.74, 52.14], [-11.1, 2.81, 51.53], [-11.86, 6.95, 51.39], [-6.12, 5.13, 51.1], [-8.93, 3.82, 50.08], [-10.6, 3.25, 49.9], [-3.82, 6.29, 49.81], [-11.53, 4.53, 49.12], [-8.02, 6.46, 48.86], [-6.72, 4.11, 48.61], [-10.25, 6.2, 47.3], [-8.96, 3.84, 47.04], [-0.78, -0.06, 46.8], [-3.19, 7.55, 46.32], [-9.03, 2.42, 45.99], [-8.03, 6.58, 45.77], [-10.93, 4.94, 44.93], [-2.55, 7.94, 44.71], [-8.4, 2.8, 44.38], [-3.44, 9.25, 43.9], [-2.62, 6.51, 43.66], [-8.71, 5.32, 43.4], [-0.16, 0.37, 42.08], [-10.94, 4.99, 41.82], [-10.13, 2.24, 41.57], [-7.85, 4.05, 41.1], [-11.01, 3.56, 40.77], [-2.64, 6.56, 40.55], [-2.85, 9.57, 39.71], [-7.21, 4.43, 39.49], [-10.38, 3.94, 39.16], [-8.1, 5.75, 38.68], [-4.6, 7.65, 38.44], [-10.69, 6.46, 38.18], [-9.55, 2.73, 36.86], [-2.84, 9.71, 36.61], [-2.05, 6.95, 36.38], [-9.78, 5.21, 35.78], [-2.97, 8.26, 35.6], [-7.33, 3.09, 35.41], [-7.45, 6.28, 34.42], [-9.11, 5.66, 34.18], [-2.46, 8.64, 33.96], [-10.09, 6.9, 33.41], [-9.02, 4.28, 33.1], [-5.15, 6.57, 33.2], [-3.72, -0.89, 52.37], [-10.05, -2.14, 52.49], [-6.15, -0.07, 52.14], [-8.42, 7.45, 51.53], [-7.17, 1.15, 51.39], [-3.44, 9.77, 51.1], [-6.25, 8.46, 50.08], [-7.92, 7.89, 49.9], [-9.18, -3.0, 49.81], [-6.84, -1.28, 49.12], [-3.32, 0.66, 48.86], [-4.04, 8.76, 48.61], [-5.56, 0.39, 47.3], [-6.28, 8.49, 47.04], [-8.15, 1.1, 46.8], [-8.55, -1.74, 46.32], [-6.35, 7.06, 45.99], [-3.34, 0.77, 45.77], [-6.24, -0.86, 44.93], [-7.92, -1.35, 44.71], [-5.72, 7.44, 44.38], [-8.8, -0.04, 43.9], [-10.0, 7.67, 43.66], [-4.02, -0.49, 43.4], [-7.53, 1.53, 42.08], [-6.25, -0.82, 41.82], [-7.45, 6.89, 41.57], [-5.17, 8.69, 41.1], [-8.33, 8.2, 40.77], [-8.0, -2.73, 40.55], [-8.21, 0.28, 39.71], [-4.53, 9.08, 39.49], [-5.68, -1.87, 39.16], [-3.41, -0.06, 38.68], [-9.96, -1.64, 38.44], [-6.0, 0.65, 38.18], [-6.87, 7.37, 36.87], [-8.19, 0.42, 36.59], [-7.41, -2.33, 36.36], [-5.06, -0.6, 35.79], [-8.32, -1.03, 35.58], [-4.65, 7.74, 35.44], [-2.74, 0.53, 34.46], [-4.4, -0.1, 34.21], [-7.81, -0.63, 33.94], [-5.4, 1.13, 33.48], [-4.26, -1.46, 33.1], [-0.47, 0.75, 33.2], [-1.04, 3.75, 52.37], [-7.37, 2.5, 52.49], [-3.47, 4.57, 52.14], [-3.73, 1.65, 51.53], [-4.49, 5.79, 51.39], [-8.81, 0.49, 51.1], [-1.55, 2.65, 50.08], [-3.23, 2.08, 49.9], [-6.5, 1.64, 49.81], [-4.16, 3.37, 49.12], [-10.7, 1.82, 48.86], [-9.4, -0.53, 48.61], [-2.88, 5.03, 47.3], [-1.59, 2.68, 47.04], [-5.47, 5.75, 46.8], [-5.87, 2.91, 46.32], [-1.66, 1.26, 45.99], [-10.71, 1.94, 45.77], [-3.56, 3.78, 44.93], [-5.24, 3.29, 44.71], [-1.03, 1.64, 44.38], [-6.12, 4.6, 43.9], [-5.3, 1.87, 43.66], [-1.34, 4.16, 43.4], [-4.85, 6.18, 42.08], [-3.56, 3.82, 41.82], [-2.75, 1.08, 41.57], [-10.53, -0.59, 41.1], [-3.64, 2.4, 40.77], [-5.32, 1.92, 40.55], [-5.53, 4.92, 39.71], [-9.89, -0.21, 39.49], [-3.0, 2.78, 39.16], [-10.78, 1.1, 38.68], [-7.28, 3.01, 38.44], [-3.32, 5.3, 38.18], [-2.17, 1.59, 36.87], [-5.51, 5.05, 36.58], [-4.73, 2.31, 36.35], [-2.42, 4.03, 35.67], [-5.64, 3.61, 35.56], [-10.02, -1.54, 35.42], [-10.13, 1.66, 34.42], [-1.72, 4.5, 34.11], [-5.14, 4.02, 33.93], [-2.69, 5.74, 33.33], [-1.54, 3.16, 32.98], [-7.86, 1.91, 33.17]], "largest_force_eV_per_A": 0.036}, "run_times": ["structure search with the learned potential PET-MAD and D3 (240 atoms): 474 s on 16 vCPUs (Intel Xeon).", "r²SCAN+rVV10 potentials and edges of a bulk crystal in our DFT code, 2 runs (4 to 12 atoms): 6 to 8 s each on 16 vCPUs (AMD EPYC, Intel Xeon).", "HSE06 band edges of a bulk crystal in our DFT code, 2 runs (4 to 12 atoms): 9 to 13 s each on 16 vCPUs (AMD EPYC).", "r²SCAN+rVV10 relaxation of a slab in our DFT code, 3 runs (96 to 240 atoms): 99 to 2,092 s each on 16 vCPUs (Intel Xeon).", "r²SCAN+rVV10 single point of a slab in our DFT code, 3 runs (96 to 240 atoms): 76 to 420 s each on 16 vCPUs (Intel Xeon)."]}